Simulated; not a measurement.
{"title": "Diffusion of Ru through Ta₄N₅, as an interstitial", "series": ["Guests in Ta₄N₅, between the sites", "Ru in conducting nitrides, between the sites"], "method": "Plane-wave PAW DFT in our DFT code, in a neutral periodic cell of the ideal crystal, of fixed size, at 0 K, with no zero-point energy or spin–orbit coupling. The learned potentials PET-MAD-S 1.6 and PET-OMat-S 1.0 proposed starting structures, and give none of the values. r²SCAN relaxed them with quicker settings: a 2×2×2 k-mesh, a smearing of 0.2 eV, coarser grids, larger cores for a host's late metals, and plane waves that fade out around 390 eV. r²SCAN's energies are single points at those structures, on a 5×5×5 mesh (interpolated from a coarser one) with that cutoff at 510 eV and a search for lower electronic and magnetic states, and are extrapolated from a smearing of 0.1 eV to none. PBEsol, RPBE and optB86b-vdW gave single points on the coarse mesh, with spin only where r²SCAN has moments and with those structures stretched to each one's own lattice, and take r²SCAN's correction for the mesh. HSE06 did likewise at r²SCAN's lattice, for r²SCAN's lowest form and highest saddle alone, though a hybrid on so coarse a mesh is unreliable in a conductor. Tantalum has 13 valence electrons.", "search": "As the barrier was high, each potential first led a narrow search of its own. Since a low form had been set aside, a wider search let a displaced atom go about 6.2 Å from the guest, in place of 4.7. That one is kept. In it the potential found 28 forms and tried 174 paths between them. Over all the searches, r²SCAN made 78 relaxations, screened the saddles that could matter by single points, and made 46 climbing-image elastic bands, from bent starts. No saddle's vibrations were calculated. The search lets the guest push out a host atom that stays near, but adds no other defect to the ideal crystal. This is diffusion through the perfect lattice, while in a real film grain boundaries are often much faster.", "definitions": "The migration barrier is the highest saddle of the lowest path found on which the guest can travel without end, over the defect's lowest form. The highest saddle over the guest's own element is the solution energy plus the barrier. The guest comes from hexagonal close-packed Ru. A relaxation volume is by how much the defect would swell the crystal at a fixed shape (which the bulk modulus also assumes), and directions are on the conventional cell's three axes.", "known_errors": "Interstitials' barriers in compounds haven't been checked against measurements. In tests, a final mesh 1.6 times as dense moved 9 barriers by 0.01 eV on average (0.4% of their size, and 0.03 eV at most), and 21 vacancies' formation energies by 0.03 eV on average (1.4% of their size, and 0.13 eV at most). Cells of twice the size moved 14 barriers by 0.09 eV on average (3.0% of their size, and 0.39 eV at most), and 12 vacancies' formation energies by 0.07 eV on average (2.3% of their size, and 0.29 eV at most). VASP in our DFT code's place moved 7 barriers by 0.01 eV on average (0.3% of their size, and 0.02 eV at most), and 4 vacancies' formation energies by 0.01 eV on average (0.3% of their size, and 0.02 eV at most). The search can miss a lower path or form. Of 53 routes that a test searched again, twice as hard and with other potentials, 4 ended with a saddle or a resting form over 0.1 eV lower, and 2 with one that much higher, by up to 23% of the barrier. ", "doubts": ["Some of these results are doubtful; see the notes after them."], "host": {"name": "Ta₄N₅", "structure": "rock salt with ordered vacancies on a fifth of the metal sites", "space_group": "I4/m (87)", "r²SCAN lattice constants, Å": [6.864, 6.864, 4.267], "r²SCAN bulk modulus, GPa": 311, "supercell": "135 sites, at least 12.6 Å from their images", "formation energy, eV per atom": {"r²SCAN": -1.26, "PBEsol": -1.26, "RPBE": -0.89, "optB86b-vdW": -1.26}, "r²SCAN mean Bader charges, e": {"Ta": 2.19, "N": -1.75}, "r²SCAN chemical potentials, in eV from the pure elements'": {"Ta-rich": {"Ta": 0.0, "N": -2.27}, "N-rich (where Ta vacancies cost nothing)": {"Ta": -1.96, "N": -0.7}}}, "values": {"migration barrier, eV": {"r²SCAN": 4.05, "PBEsol": 4.26, "RPBE": 3.57, "optB86b-vdW": 4.1, "HSE06": 4.35}, "solution energy, eV": {"r²SCAN": 3.59, "PBEsol": 3.41, "RPBE": 3.82, "optB86b-vdW": 3.42}, "highest saddle over the guest's own element, eV": {"r²SCAN": 7.63, "PBEsol": 7.67, "RPBE": 7.39, "optB86b-vdW": 7.53}, "directions": "That barrier is for travel in all three dimensions.", "agreement": "r²SCAN, PBEsol, RPBE and optB86b-vdW put the migration barrier from 3.57 to 4.26 eV, a spread of 17% of r²SCAN's value."}, "rates": {"about": "Each is log₁₀ of a rate in s⁻¹, as ν exp(−E/kT) with that functional's energy. ν is 4.5 THz, the frequency in a sine-shaped well of the limiting hop's r²SCAN height, length and mass. That leaves out the entropy and the number of equivalent hops, which can add two or more decades, and an error of 0.1 eV is 0.75 decades at 400 °C.", "one interstitial's passages over the highest saddle": {"100 °C": {"r²SCAN": -42.0, "PBEsol": -44.9, "RPBE": -35.6, "optB86b-vdW": -42.8}, "400 °C": {"r²SCAN": -17.7, "PBEsol": -19.2, "RPBE": -14.1, "optB86b-vdW": -18.1}, "800 °C": {"r²SCAN": -6.4, "PBEsol": -7.4, "RPBE": -4.1, "optB86b-vdW": -6.6}}}, "the lowest form, in r²SCAN": {"form": "The guest lies off the sites, 2.13 Å from the nearest.", "guest's nearest atoms' distances, Å": {"N": [2.18, 2.18, 2.18, 2.18, 2.18, 2.18]}, "guest's Bader charge, e": 0.87, "guest's Bader volume, Å³": 12.0, "guest's moment, μB": 0.0, "relaxation volume, Å³": 5.6, "atoms around the guest (x y z from it, Å)": "N 0.00 0.00 2.18; N 0.00 0.00 -2.18; N -2.08 0.65 0.00; N -0.65 -2.08 0.00; N 2.08 -0.65 0.00; N 0.65 2.08 0.00; Ta -1.96 0.75 2.21; Ta -0.75 -1.97 2.21; Ta 0.75 1.97 2.21; Ta -0.75 -1.97 -2.22; Ta 1.97 -0.75 2.21; Ta -1.97 0.75 -2.22; Ta 1.97 -0.75 -2.22; Ta 0.75 1.97 -2.22; Ta -2.80 -1.56 -0.01; Ta 1.56 -2.80 -0.01; Ta -1.56 2.80 -0.01; Ta 2.80 1.56 -0.01"}, "the highest saddle, in r²SCAN": {"on a hop in which": "an atom of Ta moves 1.85 Å", "guest's nearest atoms' distances, Å": {"N": [1.92, 2.0, 2.29]}, "guest's Bader charge, e": 0.15, "guest's Bader volume, Å³": 14.1, "guest's moment, μB": 0.0, "relaxation volume, Å³": 17.0, "atoms around the guest (x y z from it, Å)": "N 0.42 -0.18 1.87; N -1.83 0.57 -0.56; N 1.25 1.84 -0.54; Ta 1.14 -2.10 -1.04; Ta -0.81 2.46 -0.47; N 0.60 -0.39 -2.59; Ta -0.22 -2.21 1.58; Ta 1.11 1.95 1.57; N -0.61 -2.65 -0.43; Ta -2.29 -1.47 -0.51; N 2.71 -0.89 -0.63; Ta 2.36 -1.00 1.48; Ta -1.44 0.29 -2.66; N -1.00 2.56 1.66; N -2.32 -1.72 1.63; Ta 1.17 1.90 -2.59"}, "path": {"about": "Energies here are r²SCAN's with the quicker settings, over form A, which is the lowest with the final ones. These hops can be repeated without end, and each round advances the guest by 2.13 Å along [0 0 1] on average.", "forms": {"A": {"energy, eV": 0.0, "form": "The guest lies off the sites, 2.13 Å from the nearest."}, "B": {"energy, eV": 0.7, "form": "The guest is on a site of Ta, 0.15 Å from its centre. An atom of Ta (3.1 Å from the guest) lies off the sites, 2.18 Å from an atom of N."}, "C": {"energy, eV": 3.41, "form": "The guest lies off the sites, 0.86 Å from the nearest. Empty or shared sites: Ta (0.9 Å from the guest), Ta (3.8 Å from the guest). An atom of Ta (2.5 Å from the guest) lies off the sites, 1.91 Å from an atom of N. An atom of Ta (3.6 Å from the guest) lies off the sites, 2.12 Å from an atom of N."}, "D": {"energy, eV": 1.75, "form": "The guest is on a site of Ta, 0.13 Å from its centre. Empty or shared site: Ta (2.9 Å from the guest). An atom of Ta (2.7 Å from the guest) lies off the sites, 2.04 Å from an atom of N. An atom of Ta (3.1 Å from the guest) lies off the sites, 2.13 Å from an atom of N."}, "E": {"energy, eV": 3.2, "form": "The guest lies off the sites, 0.86 Å from the nearest. Empty or shared sites: Ta (0.9 Å from the guest), Ta (3.6 Å from the guest). An atom of Ta (2.4 Å from the guest) lies off the sites, 1.93 Å from an atom of N. An atom of Ta (3.0 Å from the guest) lies off the sites, 2.11 Å from an atom of N."}, "F": {"energy, eV": 1.5, "form": "The guest is on a site of Ta, 0.08 Å from its centre. Empty or shared site: Ta (3.0 Å from the guest). An atom of Ta (3.0 Å from the guest) lies off the sites, 2.15 Å from an atom of N. An atom of Ta (3.0 Å from the guest) lies off the sites, 2.08 Å from an atom of N."}}, "hops": [{"from": "B", "to": "C", "in which": "an atom of Ta moves 1.56 Å", "top, eV": 3.68}, {"from": "C", "to": "D", "in which": "an atom of Ta moves 1.61 Å", "top, eV": 3.74}, {"from": "D", "to": "C", "in which": "an atom of Ta moves 1.61 Å", "top, eV": 3.74}, {"from": "C", "to": "B", "in which": "an atom of Ta moves 1.56 Å", "top, eV": 3.68}, {"from": "B", "to": "E", "in which": "an atom of Ta moves 1.71 Å", "top, eV": 3.53}, {"from": "E", "to": "F", "in which": "an atom of Ta moves 1.85 Å", "top, eV": 4.05}, {"from": "F", "to": "F", "in which": "the guest moves 3.05 Å", "top, eV": 3.71}, {"from": "F", "to": "E", "in which": "an atom of Ta moves 1.85 Å", "top, eV": 4.05}, {"from": "E", "to": "B", "in which": "an atom of Ta moves 1.71 Å", "top, eV": 3.53}]}, "notes_on_the_results": {"doubts": ["The search stopped with hops still untried that might give a lower path."]}, "run_times": ["r²SCAN relaxation of the perfect supercell, in our DFT code (135 atoms): 188 s on 16 vCPUs (AMD EPYC).", "r²SCAN single points at the full cutoff, on the fine mesh with a search for lower electronic states, and on the coarse mesh, in our DFT code, 5 runs (135 to 136 atoms): 647 to 1,583 s each on 16 vCPUs (AMD EPYC, Intel Xeon).", "single points in PBEsol, RPBE, optB86b-vdW, in our DFT code, 2 runs (135 to 136 atoms): 196 to 1,174 s each on 8 vCPUs (AMD EPYC, AMD EPYC 9755).", "relaxations of a reference crystal or molecule in each functional, in our DFT code, 8 runs (1 to 9 atoms): 5 to 170 s each on 8 vCPUs (AMD EPYC).", "a search for forms and paths with the learned potential PET-MAD-S 1.6, which only proposes structures, 2 runs (136 atoms): 3,419 to 5,631 s each on 8 vCPUs (AMD EPYC).", "a stretch of the search for the lowest path, which is many r²SCAN relaxations and elastic bands, in our DFT code, 29 runs (136 atoms): 3 to 7,505 s each on 16 vCPUs (AMD EPYC, Intel Xeon).", "a search for forms and paths with the learned potential PET-OMat-S 1.0, which only proposes structures (136 atoms): 6,600 s on 8 vCPUs (AMD EPYC).", "single points in HSE06, in our DFT code (136 atoms): 62 s on one H100."]}